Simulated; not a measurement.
{"material": "amorphous As₁₇Si₅Se₇₈", "family": "chalcogenide glasses", "design": {"Ge": 0, "As": 17, "Sb": 0, "Si": 5, "Ga": 0, "chalcogens": {"Se": 100}}, "nominal_atomic_percent": {"As": 17, "Si": 5, "Se": 78.0}, "method": "One small cell of this glass, which a learned potential quenched from the melt. r²SCAN-D3 in the DFT code relaxed the atoms without spin, in a cell whose volume the potential had set, and HSE06 was run on the result. A gap lies between a cell's highest filled and lowest empty levels at Γ. The gap without tail states leaves about four orbitals per hundred atoms out of each band. The formation energy is from the elements' crystals, with no correction. The quench is many orders of magnitude faster than any real melt's, and the glass has no hydrogen or pores, so a deposited film may be denser or lighter. This composition may crystallise or unmix when it is really melted. In tests r²SCAN-D3 lowered the potential's resting cells by 20 to 75 meV/atom, so the potential's structures are approximate.", "check_against_measurements": "None of these values has been checked against measurements.", "atoms_in_the_cell": {"As": 14, "Se": 63, "Si": 4}, "shows_crystalline_order": false, "formation_energy_ev_per_atom": -0.049, "r2scan_gap_ev": 1.238, "r2scan_gap_without_tail_states_ev": 1.806, "hse06_gap_ev": 1.864, "hse06_gap_without_tail_states_ev": 2.417, "relaxation": {"converged": true, "steps": 31, "energy_change_ev": -3.203, "largest_force_left_ev_per_angstrom": 0.032}, "structure_from_the_learned_potential": {"cubic_cell_side_angstrom": 13.623, "positions_angstrom": {"As": [[7.32, 12.06, 1.397], [1.968, 8.745, 3.021], [13.331, 4.34, 0.101], [12.504, 6.86, 9.597], [10.77, 10.438, 7.591], [0.411, 4.013, 4.619], [5.11, 5.217, 9.807], [0.721, 0.895, 0.029], [6.222, 10.314, 11.133], [3.922, 7.092, 5.216], [5.908, 0.214, 8.305], [10.156, 4.619, 11.154], [4.035, 10.505, 0.676], [12.446, 9.999, 11.225]], "Se": [[2.613, 11.04, 2.555], [1.373, 3.94, 8.13], [6.234, 3.97, 4.077], [8.946, 3.883, 9.181], [13.277, 1.922, 5.578], [6.695, 10.557, 3.185], [13.252, 10.762, 13.387], [6.126, 4.459, 1.773], [8.533, 9.96, 10.51], [6.576, 7.133, 9.505], [10.186, 7.315, 8.926], [0.134, 6.11, 1.755], [3.153, 6.473, 10.447], [3.205, 0.059, 6.487], [5.772, 8.426, 6.061], [0.554, 0.393, 4.026], [12.294, 7.663, 11.846], [10.199, 4.945, 1.602], [9.791, 5.398, 7.615], [3.417, 3.815, 6.94], [2.069, 4.278, 13.081], [3.101, 12.094, 12.675], [2.811, 8.655, 13.305], [6.976, 6.678, 1.668], [2.841, 3.734, 4.664], [12.842, 9.409, 6.791], [2.152, 8.688, 5.444], [5.193, 10.56, 8.955], [12.375, 4.534, 10.224], [2.444, 0.218, 8.727], [10.014, 12.697, 12.665], [8.976, 13.373, 2.592], [6.365, 12.718, 11.622], [2.945, 7.589, 8.377], [4.268, 1.296, 9.743], [10.152, 2.338, 12.064], [6.426, 2.516, 11.865], [7.733, 13.551, 9.906], [6.255, 12.101, 4.872], [10.833, 12.824, 1.258], [4.934, 0.124, 3.794], [13.479, 1.704, 11.514], [4.094, 7.578, 2.851], [8.243, 2.502, 13.411], [9.574, 9.794, 5.556], [11.33, 12.756, 7.115], [5.504, 0.053, 1.526], [8.892, 6.446, 0.335], [1.442, 12.443, 5.534], [10.852, 8.579, 1.712], [6.487, 2.3, 7.207], [2.808, 2.134, 13.608], [1.046, 9.976, 10.225], [13.179, 13.315, 10.333], [12.38, 9.796, 3.077], [5.718, 4.751, 12.104], [9.492, 10.37, 12.614], [11.447, 6.562, 4.723], [8.452, 3.178, 4.272], [11.04, 13.549, 9.319], [0.134, 5.28, 6.692], [13.206, 2.431, 1.531], [8.279, 1.511, 5.914]], "Si": [[11.573, 8.84, 4.99], [5.122, 8.373, 8.256], [1.637, 10.377, 12.382], [11.612, 6.547, 2.431]]}}, "structure_relaxed_by_dft": {"cubic_cell_side_angstrom": 13.623, "positions_angstrom": {"As": [[7.51, 12.539, 1.543], [2.01, 8.68, 2.651], [13.152, 4.864, 13.594], [12.543, 6.551, 9.72], [10.801, 10.568, 7.974], [12.852, 3.4, 4.514], [5.237, 5.247, 9.819], [0.566, 1.108, 13.534], [6.087, 10.624, 10.795], [3.782, 6.823, 4.96], [5.879, 0.594, 7.697], [9.967, 4.501, 11.126], [4.399, 10.89, 0.971], [12.903, 9.868, 11.301]], "Se": [[3.065, 10.877, 2.955], [0.555, 1.685, 7.233], [7.676, 5.629, 4.974], [8.802, 3.963, 9.098], [12.412, 1.022, 4.125], [7.085, 10.885, 3.221], [0.004, 10.519, 13.511], [6.699, 5.363, 2.845], [8.462, 10.368, 10.449], [6.634, 7.193, 9.384], [10.24, 7.257, 9.495], [0.219, 6.016, 2.068], [3.2, 6.499, 10.197], [2.895, 11.931, 6.587], [5.591, 8.387, 5.685], [0.769, 13.537, 3.652], [12.796, 7.541, 11.921], [10.283, 5.234, 1.841], [9.757, 5.713, 7.769], [2.478, 2.6, 6.262], [1.75, 4.434, 12.765], [3.225, 12.4, 13.041], [3.525, 8.945, 13.384], [7.299, 7.334, 1.762], [1.551, 3.533, 4.217], [12.916, 9.508, 7.269], [1.803, 8.174, 5.018], [5.877, 10.548, 8.381], [12.26, 4.244, 10.413], [2.81, 12.863, 8.726], [10.271, 12.61, 12.757], [9.308, 0.181, 2.494], [5.946, 13.034, 11.084], [3.141, 7.592, 8.119], [3.875, 1.359, 8.743], [9.536, 2.223, 11.828], [5.902, 2.944, 12.64], [7.42, 0.417, 9.589], [6.704, 12.337, 5.03], [10.991, 12.591, 1.322], [4.897, 13.48, 4.134], [0.676, 1.344, 11.104], [3.981, 7.272, 2.607], [8.033, 2.715, 13.561], [9.641, 9.687, 6.041], [10.988, 12.915, 7.398], [5.887, 0.627, 2.107], [9.143, 6.685, 0.405], [0.799, 12.066, 5.514], [11.039, 8.799, 2.116], [6.338, 2.76, 6.788], [2.452, 2.521, 0.302], [1.571, 10.045, 10.403], [13.212, 13.053, 10.363], [12.565, 9.937, 3.565], [5.605, 5.235, 12.198], [9.49, 10.306, 12.523], [11.762, 6.659, 5.051], [9.302, 3.932, 5.18], [10.979, 13.499, 9.662], [12.699, 3.456, 6.94], [12.533, 2.661, 0.678], [7.975, 1.996, 5.236]], "Si": [[11.703, 8.919, 5.435], [5.314, 8.356, 7.944], [2.079, 10.502, 12.554], [11.8, 6.726, 2.742]]}}, "run_times": ["a learned potential's quench at 0.5 K/ps in LAMMPS, 4 melts to a run, 4 runs (400 atoms): 7,830 to 7,928 s each on 4 vCPUs (AMD EPYC).", "a learned potential's quench of 6 small cells in LAMMPS (81 atoms): 336 s on 4 vCPUs (AMD EPYC).", "r²SCAN-D3 relaxation, 6 runs (81 to 82 atoms): 315 to 538 s each on 16 vCPUs (AMD EPYC).", "r²SCAN-D3 single point, 6 runs (81 to 82 atoms): 12 to 19 s each on 16 vCPUs (AMD EPYC).", "HSE06 single point, 6 runs (81 to 82 atoms): 38 to 55 s each on 16 vCPUs (AMD EPYC, Intel Xeon)."]}